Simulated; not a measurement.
{"series": "The size of S on a site of C in crystals with a gap, at the charge +1", "what_changes": "the host", "about": "These values are gathered from the members' own records, and the series may have further members that aren't given here. A pair of members is compared in the methods that have both. The methods disagree on it if two put it in opposite orders, each by more than any stated margin, and it's otherwise too close to tell if one is within that margin. Signs are counted likewise. A percentage is null where the mean size is within the margin. Agreement between methods doesn't show that they're right.", "quantities": [{"quantity": "the relaxation volume with the Fermi level tied to the conduction band's edge, in Å³", "methods_and_checks": ["Plane-wave PAW DFT, from supercells' stresses, with each method on its own lattice. Against measurements, and as a share of their mean size, HSE06 missed the volumes of 12 dopants in Si, Ge, GaAs and diamond by 20% on average, the pressure shifts of 16 levels in Si, Ge, GaAs and InP by 19%, and the traceless dipoles of 6 defects in Si and diamond by 26%, with every clear sign right. Most of those levels' shifts are largely the band's own. No other host was checked, and so no oxide or nitride."], "members": [{"member": "4H-SiC", "HSE06": 10.5, "DD-r²SCAN": 10.6, "r²SCAN": 10.7}, {"member": "diamond", "HSE06": 8.8, "DD-r²SCAN": 8.9, "r²SCAN": 9.1}], "agreement": {"margin": 0.7, "all methods": {"on_each_member's_sign": {"agree": 2, "disagree": 0}, "on_each_pair's_order": {"agree": 1, "disagree": 0}}, "DD-r²SCAN against HSE06": {"on_each_member's_sign": {"agree": 2, "disagree": 0}, "on_each_pair's_order": {"agree": 1, "disagree": 0}, "mean_difference": 0.1, "mean_absolute_difference_as_percent_of_the_mean_size": 1.0, "mean_absolute_difference_in_changes_between_members_as_percent_of_their_mean_size": 0.0}, "r²SCAN against HSE06": {"on_each_member's_sign": {"agree": 2, "disagree": 0}, "on_each_pair's_order": {"agree": 1, "disagree": 0}, "mean_difference": 0.25, "mean_absolute_difference_as_percent_of_the_mean_size": 2.6, "mean_absolute_difference_in_changes_between_members_as_percent_of_their_mean_size": 5.9}}}]}